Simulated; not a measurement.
{"material": "Cm InGa₃N₄(010) [wurtzite (11-20)] on Cmcm Ta₃N₅(110)", "family": "junctions of semiconductors and insulators", "design": {"substrate": "Ta3N5", "film": "InGa3N4", "fit": 1}, "method": "One abrupt interface between two stoichiometric slabs in vacuum, at 0 K, with the film strained to the substrate. Indices are on the axes of each space group's standard setting. Each crystal was relaxed beforehand in r²SCAN+rVV10 in VASP. The learned potential PET-MAD ranked its faces and endings, and with D3 chose the arrangement, and but for magnetic metals and some other magnets set the film's thinning and inner displacements and each slab's far face, which DFT holds as they are. r²SCAN+rVV10 in our DFT code (PAW, 480 eV, dipole correction) relaxed up to 6 Å on each side of the interface, and the same atoms of each slab alone, for up to three pairs of endings. The values are those of the pair with the highest work of separation less the cost of its two cuts, which is the potential's less what the bare slabs gain in DFT. Band edges are those of the unstrained bulk crystals in HSE06, plus any spin–orbit shift from r²SCAN in VASP, lined up by the atoms' potentials in each slab's middle, and followed to the interface along any field there.", "check_against_measurements": {"summary": "The valence offsets were compared with published measurements on 103 pairs, whatever face was measured, and the conduction offsets on 40, many of them derived from measured gaps. They were 0.91 and 0.93 eV off (root mean square). Half of the valence offsets were within 0.38 eV, but 19 missed by over 1 eV, and the worst by 3.9 eV. Sorted afterwards, those with a face that is said to be made neutral by a partly filled plane, or with a warning of a field, did no better than predicting no change, and those with a gap of over 6 eV were about 1.2 eV off. The work and the dipole are unchecked. About a fifth of the library was added after this comparison: most of its magnets, ordered alloys and semimetals, every crystal of over 24 atoms, and those with Pr, Nd or a noble gas.", "properties": {"valence offset": {"bar": "missed, with a mean error in a change of 0.92 eV, against a bar of 0.35 and 1.76 for predicting no change", "least_change_taken_as_resolved": "0.95 eV"}, "conduction offset": {"bar": "missed, with a mean error in a change of 0.70 eV, against a bar of 0.35 and 1.42 for predicting no change", "least_change_taken_as_resolved": "0.95 eV"}}}, "known_limit": "Our DFT code often warns that a k-mesh, which is shifted off Γ, lacks the crystal's symmetry. For 107 bulk crystals with that warning, the HSE06 gaps were within 0.1 eV of VASP's. Its effect on the slabs is untested.", "warnings": ["InGa₃N₄ is a small ordered cell, which stands for a crystal whose mixed atoms are usually disordered. Its gap and band edges may differ from a random one's by a few tenths of an eV.", "Nothing tests how far the two crystals would react in time, or whether this interface could be grown. Other faces, endings or oxygen contents can give very different values."], "substrate": {"formula": "Ta3N5", "space_group": "Cmcm", "lattice_lengths_A": [3.874, 10.24, 10.272], "face": "(110)", "cells_in_the_ending": 1, "outer_planes_before_relaxing": "N₃, Ta₃ at 0.6 Å, N₂ at 0.9 Å, N₂ at 1.3 Å", "on_the_relaxed_bare_face": "each element's outermost atom lies at a depth of 0.0 Å for N and 0.5 Å for Ta", "hse06_gap_eV": 2.24, "r2scan_rvv10_gap_without_spin_orbit_coupling_eV": 1.58, "spin_orbit_coupling_included": true, "bare_ionisation_energy_eV": 6.24, "bare_electron_affinity_eV": 4.01}, "film": {"formula": "InGa3N4", "space_group": "Cm", "lattice_lengths_A": [12.058, 3.263, 5.677], "face": "(010)", "cells_in_the_ending": 1, "outer_planes_before_relaxing": "InGa₃N₄, InGa₃N₄ at 1.6 Å", "on_the_relaxed_bare_face": "each element's outermost atom lies at a depth of 0.0 Å for N, 0.1 Å for In and 0.4 Å for Ga", "note": "The lattice lengths are the unstrained crystal's, and the bare levels the strained film's.", "hse06_gap_eV": 2.19, "r2scan_rvv10_gap_without_spin_orbit_coupling_eV": 1.36, "spin_orbit_coupling_included": true, "bare_ionisation_energy_eV": 6.05, "bare_electron_affinity_eV": 3.87}, "fit": "1 cell of InGa₃N₄(010) on 1 of Ta₃N₅(110), with [001] along [1-10], in 56.2 Å² and 224 atoms; the film is strained by −3.4% and −3.9% in the plane and +3.1% along its normal", "values": {"valence_offset_eV": -0.27, "conduction_offset_eV": -0.31, "work_of_separation_J_per_m2": 1.74, "shortest_distance_across_A": 1.92, "interface_dipole_eV": -0.45, "alignment": "staggered (type II), with the lower conduction edge in InGa₃N₄ and the higher valence edge in Ta₃N₅"}, "standard_errors": {}, "definitions": {"valence_offset_eV": "The film's valence edge less the substrate's.", "conduction_offset_eV": "The film's conduction edge less the substrate's.", "work_of_separation_J_per_m2": "The energy to part the interface into two relaxed slabs, with the film still strained.", "shortest_distance_across_A": "The shortest distance between an atom of the substrate and one of the film.", "interface_dipole_eV": "How far joining raises the film's levels against the substrate's, from where a common vacuum level puts them."}, "search": ["the learned potential PET-MAD, with D3's dispersion, relaxed 32 placings, and has a work of separation of 1.76 J/m² for this one", "Ta₃N₅ ends, before relaxing and in one cell of its face, in N₃, Ta₃ at 0.6 Å, N₂ at 0.9 Å, N₂ at 1.3 Å", "InGa₃N₄ ends, before relaxing and in one cell of its face, in InGa₃N₄, InGa₃N₄ at 1.6 Å", "InGa₃N₄'s indices are on its ordered cell's axes, and its (010) is the (11-20) face of its parent wurtzite"], "other_endings": [], "bonding": "shortest distance across 1.92 Å (Ga–N, the film's atom first); contacts within 1.17 times their covalent radii and 0.7 Å of both atoms' shortest: Ga–N 5.3 per nm² at 1.92–2.04 Å, N–Ta 7.1 per nm² at 2.23–2.30 Å, In–N 1.8 per nm² at 2.24 Å, In–Ta 1.8 per nm² at 2.88 Å", "structure": {"cell_A": [[5.474, 0.0, 0.0], [0.0, 10.272, 0.0], [0.0, 0.0, 60.48]], "symbols": "N N N Ta Ta Ta N N N N Ta Ta Ta N N N N N N Ta Ta Ta N N N N Ta Ta Ta N N N N N N Ta Ta Ta N N N N Ta Ta Ta N N N N N N Ta Ta Ta N N N N Ta Ta Ta N N N N N N Ta Ta Ta N N N N Ta Ta Ta N N N N N N Ta Ta Ta N N N N Ta Ta Ta N N N N N N Ta Ta Ta N N N N Ta Ta Ta N N N In Ga Ga Ga N N N N In Ga Ga Ga N N N N In Ga Ga Ga N N N N In Ga Ga Ga N N N N In Ga Ga Ga N N N N In Ga Ga Ga N N N N In Ga Ga Ga N N N N In Ga Ga Ga N N N N In Ga Ga Ga N N N N In Ga Ga Ga N N N N In Ga Ga Ga N N N N In Ga Ga Ga N N N N In Ga Ga Ga N N N N In Ga Ga Ga N N N N", "substrate_atoms": 112, "positions_from_the_learned_potential_A": [[0.02, 9.51, 6.59], [0.02, 5.9, 6.59], [0.72, 2.57, 6.89], [0.86, 7.7, 7.12], [1.36, 4.5, 7.31], [1.37, 0.64, 7.31], [2.43, 9.01, 7.42], [2.42, 6.4, 7.43], [3.3, 1.21, 7.79], [3.3, 3.93, 7.78], [4.07, 5.76, 8.06], [4.07, 9.65, 8.07], [4.64, 2.57, 8.34], [5.16, 7.7, 8.61], [0.37, 0.75, 8.87], [0.37, 4.38, 8.87], [3.91, 9.51, 10.18], [3.91, 5.9, 10.18], [4.57, 2.57, 10.44], [4.96, 7.7, 10.64], [0.09, 4.53, 10.87], [0.09, 0.61, 10.87], [0.92, 9.05, 11.22], [0.92, 6.36, 11.22], [1.83, 1.22, 11.49], [1.83, 3.91, 11.49], [2.66, 5.75, 11.8], [2.66, 9.66, 11.8], [3.27, 2.57, 12.03], [3.65, 7.7, 12.17], [4.33, 0.76, 12.43], [4.33, 4.38, 12.43], [2.53, 9.52, 13.82], [2.53, 5.89, 13.82], [3.21, 2.57, 14.08], [3.6, 7.7, 14.23], [4.2, 4.52, 14.46], [4.2, 0.62, 14.46], [5.03, 9.05, 14.77], [5.03, 6.36, 14.77], [0.46, 1.22, 15.11], [0.46, 3.91, 15.11], [1.29, 5.75, 15.42], [1.29, 9.66, 15.42], [1.89, 2.57, 15.65], [2.28, 7.7, 15.8], [2.96, 0.76, 16.06], [2.96, 4.38, 16.06], [1.16, 9.52, 17.45], [1.16, 5.89, 17.45], [1.84, 2.57, 17.7], [2.23, 7.7, 17.85], [2.83, 4.52, 18.08], [2.83, 0.62, 18.08], [3.66, 9.05, 18.39], [3.66, 6.36, 18.39], [4.56, 1.22, 18.73], [4.56, 3.91, 18.73], [5.39, 5.75, 19.05], [5.39, 9.66, 19.05], [0.52, 2.57, 19.28], [0.91, 7.7, 19.42], [1.59, 0.76, 19.68], [1.59, 4.38, 19.68], [5.26, 9.52, 21.07], [5.26, 5.89, 21.07], [0.47, 2.57, 21.33], [0.86, 7.7, 21.47], [1.46, 4.52, 21.7], [1.46, 0.62, 21.7], [2.29, 9.05, 22.02], [2.29, 6.36, 22.02], [3.19, 1.22, 22.36], [3.19, 3.91, 22.36], [4.02, 5.75, 22.67], [4.02, 9.66, 22.67], [4.63, 2.57, 22.9], [5.01, 7.7, 23.05], [0.22, 0.76, 23.3], [0.22, 4.38, 23.3], [3.89, 9.52, 24.69], [3.89, 5.89, 24.69], [4.58, 2.57, 24.95], [4.96, 7.7, 25.1], [0.09, 4.52, 25.33], [0.09, 0.62, 25.33], [0.93, 9.05, 25.6], [0.93, 6.36, 25.62], [1.79, 1.22, 26.0], [1.8, 3.92, 25.99], [2.67, 5.85, 26.32], [2.66, 9.56, 26.32], [3.22, 2.57, 26.44], [3.66, 7.7, 26.69], [4.27, 0.74, 26.88], [4.29, 4.39, 26.89], [2.41, 9.36, 28.31], [2.44, 6.01, 28.35], [3.18, 2.58, 28.53], [3.47, 7.73, 29.1], [4.24, 4.56, 28.88], [4.27, 0.6, 28.85], [4.96, 9.09, 29.14], [4.99, 6.32, 29.1], [0.48, 1.31, 29.51], [0.45, 3.83, 29.61], [1.23, 5.8, 29.93], [1.24, 9.73, 29.91], [2.19, 2.55, 30.11], [1.6, 7.73, 30.41], [2.9, 0.58, 30.41], [2.92, 4.55, 30.51], [2.92, 8.28, 53.75], [1.31, 0.63, 53.4], [2.71, 3.18, 53.44], [1.25, 5.82, 53.33], [3.05, 0.04, 53.64], [1.08, 2.39, 53.89], [2.92, 5.01, 53.53], [0.95, 7.59, 53.72], [0.17, 3.06, 52.11], [3.84, 5.63, 51.95], [0.22, 8.23, 52.03], [3.85, 0.54, 51.97], [0.21, 5.15, 51.89], [3.92, 7.53, 52.07], [0.23, 10.19, 51.96], [3.66, 2.46, 51.96], [2.98, 8.21, 50.34], [1.11, 0.5, 50.26], [2.9, 3.1, 50.28], [1.09, 5.72, 50.25], [2.99, 0.04, 50.28], [1.13, 2.4, 50.35], [2.94, 5.06, 50.27], [0.95, 7.64, 50.31], [0.22, 3.09, 48.62], [3.83, 5.61, 48.62], [0.18, 8.23, 48.62], [3.82, 0.58, 48.62], [0.24, 5.19, 48.62], [3.91, 7.51, 48.62], [0.19, 10.19, 48.62], [3.69, 2.51, 48.62], [2.96, 8.23, 46.94], [1.09, 0.48, 46.94], [2.92, 3.1, 46.94], [1.08, 5.72, 46.94], [2.97, 0.05, 46.94], [1.17, 2.37, 46.94], [2.93, 5.05, 46.94], [0.95, 7.64, 46.94], [0.22, 3.09, 45.26], [3.83, 5.61, 45.26], [0.18, 8.23, 45.26], [3.82, 0.58, 45.26], [0.24, 5.19, 45.26], [3.91, 7.51, 45.26], [0.19, 10.19, 45.26], [3.69, 2.51, 45.26], [2.96, 8.23, 43.58], [1.09, 0.48, 43.57], [2.92, 3.1, 43.57], [1.08, 5.72, 43.57], [2.97, 0.05, 43.57], [1.17, 2.37, 43.58], [2.93, 5.05, 43.57], [0.95, 7.64, 43.57], [0.22, 3.09, 41.89], [3.83, 5.61, 41.89], [0.18, 8.23, 41.89], [3.82, 0.58, 41.89], [0.24, 5.19, 41.89], [3.91, 7.51, 41.89], [0.19, 10.19, 41.89], [3.69, 2.51, 41.89], [2.96, 8.23, 40.21], [1.09, 0.48, 40.21], [2.92, 3.1, 40.21], [1.08, 5.72, 40.21], [2.97, 0.05, 40.21], [1.17, 2.37, 40.21], [2.93, 5.05, 40.21], [0.95, 7.64, 40.21], [0.22, 3.09, 38.53], [3.83, 5.61, 38.53], [0.18, 8.23, 38.53], [3.82, 0.58, 38.53], [0.24, 5.19, 38.53], [3.91, 7.51, 38.53], [0.19, 10.19, 38.53], [3.69, 2.51, 38.53], [2.96, 8.23, 36.85], [1.09, 0.48, 36.85], [2.92, 3.1, 36.85], [1.08, 5.72, 36.85], [2.97, 0.05, 36.85], [1.17, 2.37, 36.85], [2.93, 5.05, 36.85], [0.95, 7.64, 36.85], [0.19, 3.03, 35.14], [3.85, 5.65, 35.21], [0.19, 8.26, 35.19], [3.82, 0.56, 35.2], [0.23, 5.13, 35.22], [3.9, 7.55, 35.09], [0.21, 10.22, 35.18], [3.64, 2.48, 35.16], [3.02, 8.18, 33.27], [1.13, 0.45, 33.48], [2.85, 3.12, 33.52], [1.12, 5.71, 33.62], [2.99, 10.26, 33.56], [1.08, 2.38, 33.33], [2.96, 5.07, 33.56], [1.03, 7.61, 33.59], [5.43, 3.27, 31.76], [3.84, 5.65, 31.9], [0.23, 8.04, 31.93], [3.97, 0.55, 32.02], [0.3, 5.34, 31.94], [3.95, 7.52, 31.44], [0.25, 9.99, 31.92], [3.57, 2.43, 31.91]], "relaxed_positions_A": [[0.02, 9.51, 6.59], [0.02, 5.9, 6.59], [0.72, 2.57, 6.89], [0.86, 7.7, 7.12], [1.36, 4.5, 7.31], [1.37, 0.64, 7.31], [2.43, 9.01, 7.42], [2.42, 6.4, 7.43], [3.3, 1.21, 7.79], [3.3, 3.93, 7.78], [4.07, 5.76, 8.06], [4.07, 9.65, 8.07], [4.64, 2.57, 8.34], [5.16, 7.7, 8.61], [0.37, 0.75, 8.87], [0.37, 4.38, 8.87], [3.91, 9.51, 10.18], [3.91, 5.9, 10.18], [4.57, 2.57, 10.44], [4.96, 7.7, 10.64], [0.09, 4.53, 10.87], [0.09, 0.61, 10.87], [0.92, 9.05, 11.22], [0.92, 6.36, 11.22], [1.83, 1.22, 11.49], [1.83, 3.91, 11.49], [2.66, 5.75, 11.8], [2.66, 9.66, 11.8], [3.27, 2.57, 12.03], [3.65, 7.7, 12.17], [4.33, 0.76, 12.43], [4.33, 4.38, 12.43], [2.53, 9.52, 13.82], [2.53, 5.89, 13.82], [3.21, 2.57, 14.08], [3.6, 7.7, 14.23], [4.2, 4.52, 14.46], [4.2, 0.62, 14.46], [5.03, 9.05, 14.77], [5.03, 6.36, 14.77], [0.46, 1.22, 15.11], [0.46, 3.91, 15.11], [1.29, 5.75, 15.42], [1.29, 9.66, 15.42], [1.89, 2.57, 15.65], [2.28, 7.7, 15.8], [2.96, 0.76, 16.06], [2.96, 4.38, 16.06], [1.16, 9.52, 17.45], [1.16, 5.89, 17.45], [1.84, 2.57, 17.7], [2.23, 7.7, 17.85], [2.83, 4.52, 18.08], [2.83, 0.62, 18.08], [3.66, 9.05, 18.39], [3.66, 6.36, 18.39], [4.56, 1.22, 18.73], [4.56, 3.91, 18.73], [5.39, 5.75, 19.05], [5.39, 9.66, 19.05], [0.52, 2.57, 19.28], [0.91, 7.7, 19.42], [1.59, 0.76, 19.68], [1.59, 4.38, 19.68], [5.26, 9.52, 21.07], [5.26, 5.89, 21.07], [0.47, 2.57, 21.33], [0.86, 7.7, 21.47], [1.46, 4.52, 21.7], [1.46, 0.62, 21.7], [2.29, 9.05, 22.02], [2.29, 6.36, 22.02], [3.19, 1.22, 22.36], [3.19, 3.91, 22.36], [4.02, 5.75, 22.67], [4.02, 9.66, 22.67], [4.63, 2.57, 22.9], [5.01, 7.7, 23.05], [0.22, 0.76, 23.3], [0.22, 4.38, 23.3], [3.89, 9.52, 24.69], [3.89, 5.89, 24.69], [4.58, 2.57, 24.95], [4.96, 7.7, 25.1], [0.09, 4.52, 25.33], [0.09, 0.62, 25.33], [0.92, 9.05, 25.63], [0.92, 6.36, 25.64], [1.8, 1.21, 26.01], [1.81, 3.93, 26.0], [2.67, 5.86, 26.32], [2.66, 9.55, 26.31], [3.21, 2.58, 26.44], [3.62, 7.7, 26.64], [4.28, 0.74, 26.89], [4.29, 4.39, 26.91], [2.48, 9.37, 28.35], [2.48, 6.01, 28.38], [3.22, 2.58, 28.54], [3.48, 7.74, 29.18], [4.25, 4.58, 28.87], [4.24, 0.54, 28.84], [5.01, 9.06, 29.19], [5.02, 6.35, 29.11], [0.46, 1.3, 29.51], [0.47, 3.82, 29.63], [1.24, 5.81, 29.94], [1.23, 9.81, 29.92], [2.25, 2.58, 30.12], [1.63, 7.72, 30.43], [2.93, 0.6, 30.44], [2.96, 4.55, 30.53], [2.94, 8.29, 53.77], [1.33, 0.64, 53.42], [2.73, 3.19, 53.46], [1.27, 5.83, 53.35], [3.07, 0.05, 53.66], [1.11, 2.4, 53.91], [2.94, 5.02, 53.54], [0.97, 7.6, 53.74], [0.2, 3.07, 52.13], [3.86, 5.64, 51.97], [0.24, 8.24, 52.05], [3.87, 0.55, 51.99], [0.24, 5.16, 51.91], [3.94, 7.54, 52.09], [0.25, 10.2, 51.97], [3.69, 2.47, 51.98], [3.0, 8.22, 50.35], [1.13, 0.5, 50.28], [2.92, 3.11, 50.3], [1.11, 5.73, 50.27], [3.01, 0.05, 50.3], [1.16, 2.41, 50.37], [2.96, 5.07, 50.29], [0.98, 7.65, 50.33], [0.24, 3.1, 48.64], [3.85, 5.62, 48.64], [0.2, 8.24, 48.64], [3.84, 0.59, 48.64], [0.26, 5.2, 48.64], [3.93, 7.52, 48.64], [0.22, 10.19, 48.64], [3.71, 2.52, 48.64], [2.98, 8.24, 46.96], [1.11, 0.49, 46.96], [2.94, 3.11, 46.96], [1.1, 5.73, 46.96], [3.0, 0.06, 46.96], [1.19, 2.38, 46.96], [2.95, 5.06, 46.96], [0.97, 7.65, 46.96], [0.24, 3.1, 45.27], [3.85, 5.62, 45.27], [0.2, 8.24, 45.27], [3.84, 0.59, 45.27], [0.26, 5.2, 45.27], [3.93, 7.52, 45.27], [0.22, 10.19, 45.27], [3.71, 2.52, 45.27], [2.98, 8.24, 43.59], [1.11, 0.49, 43.59], [2.94, 3.11, 43.59], [1.1, 5.73, 43.59], [3.0, 0.06, 43.59], [1.19, 2.38, 43.59], [2.95, 5.06, 43.59], [0.97, 7.65, 43.59], [0.24, 3.1, 41.91], [3.85, 5.62, 41.91], [0.2, 8.24, 41.91], [3.84, 0.59, 41.91], [0.26, 5.2, 41.91], [3.93, 7.52, 41.91], [0.22, 10.19, 41.91], [3.71, 2.52, 41.91], [2.98, 8.24, 40.23], [1.11, 0.49, 40.23], [2.94, 3.11, 40.23], [1.1, 5.73, 40.23], [3.0, 0.06, 40.23], [1.19, 2.38, 40.23], [2.95, 5.06, 40.23], [0.97, 7.65, 40.23], [0.24, 3.1, 38.55], [3.85, 5.62, 38.55], [0.2, 8.24, 38.55], [3.84, 0.59, 38.55], [0.26, 5.2, 38.55], [3.93, 7.52, 38.55], [0.22, 10.19, 38.55], [3.71, 2.52, 38.55], [2.98, 8.24, 36.86], [1.11, 0.49, 36.86], [2.94, 3.11, 36.86], [1.1, 5.73, 36.86], [3.0, 0.06, 36.86], [1.19, 2.38, 36.86], [2.95, 5.06, 36.86], [0.97, 7.65, 36.86], [0.22, 3.04, 35.14], [3.87, 5.66, 35.22], [0.21, 8.27, 35.2], [3.84, 0.56, 35.21], [0.25, 5.14, 35.24], [3.93, 7.56, 35.11], [0.23, 10.23, 35.19], [3.66, 2.49, 35.18], [3.05, 8.17, 33.28], [1.16, 0.46, 33.5], [2.87, 3.13, 33.54], [1.13, 5.72, 33.63], [3.01, 10.25, 33.58], [1.1, 2.39, 33.33], [2.97, 5.09, 33.58], [1.05, 7.63, 33.61], [5.46, 3.28, 31.76], [3.85, 5.65, 31.91], [0.27, 8.04, 31.92], [3.99, 0.57, 32.04], [0.31, 5.36, 31.96], [3.98, 7.54, 31.42], [0.29, 10.0, 31.93], [3.6, 2.45, 31.93]], "largest_force_eV_per_A": 0.051}, "run_times": ["structure search with the learned potential PET-MAD and D3 (224 atoms): 542 s on 16 vCPUs (Intel Xeon).", "r²SCAN+rVV10 potentials and edges of a bulk crystal in our DFT code, 2 runs (8 to 16 atoms): 6 to 13 s each on 16 vCPUs (AMD EPYC).", "HSE06 band edges of a bulk crystal in our DFT code, 2 runs (8 to 16 atoms): 9 to 13 s each on 16 vCPUs (AMD EPYC, Intel Xeon).", "r²SCAN+rVV10 relaxation of a slab in our DFT code, 3 runs (112 to 224 atoms): 127 to 1,004 s each on 16 vCPUs (AMD EPYC).", "r²SCAN+rVV10 single point of a slab in our DFT code, 3 runs (112 to 224 atoms): 59 to 249 s each on 16 vCPUs (AMD EPYC)."]}